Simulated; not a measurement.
{"reaction": "Mo(C6H6)(CO)2 + CH3OH → MoH(C6H6)(CH3O)(CO)2", "what": "Oxidative addition in the gas: the metal inserts into the O–H bond of CH3OH.", "abbreviations": {"C6H6": "benzene, C6H6"}, "about": "One reaction of two uncharged molecules in the gas. The first is a precursor for atomic layer or chemical vapour deposition, a fragment of one or the product of its earlier exchanges, and the other a co-reactant, etchant, by-product or radical that it may meet. Such reactions run where doses overlap, and are only analogues of those on a surface. The reaction was listed by rule, so the same pair may react faster in another way, and its molecules may never have been made. Each is taken as a monomer, though some, such as BH3 and many of Al's, dimerise. Formulas show which atoms are joined, and no multiple bonds.", "method": {"program": "PySCF 2.15.1, in Gaussian basis sets with density fitting. Elements beyond Kr have scalar-relativistic core potentials, and lighter ones no relativity.", "search": "The learned potential OrbMol-v2 searched each molecule's shapes, conformers and spins. It sought the path from random guesses with the bonds half made, and by drawing the free molecules together, and followed each saddle down on both sides. Isomers of one complex are taken to interconvert freely.", "structures": "The lowest few forms of each molecule and the lowest path's saddles were relaxed in ωB97X-D3(BJ), in def2-TZVP with def2-SVP on C and H. So were that path's intermediates, and the reactants' complex and the deepest one where the potential binds them by over 34 kJ/mol, in one whole spin. That functional also gave the harmonic vibrations (by finite differences), the dipoles, the Mayer bond orders and the Hirshfeld charges, whose free atoms are spherical, spin-restricted Hartree–Fock ones.", "energies": "Single points on those structures in def2-TZVPD, with no counterpoise correction. ωB97M-V is the main method, and each molecule has the spin that is lowest in it. Open shells are unrestricted, and so is a singlet saddle, pair's complex or molecule with a partly filled d shell, where ωB97X-D3(BJ) finds that lower. Those states were tested for stability only in that functional, from which the others start. The d⁰ molecules of Cr, Ru and Os were tested too, unless a doubt says otherwise, but are taken as open shells only where all four functionals prefer that by 8 kJ/mol or more, since exact exchange favours it. Other singlet molecules are restricted and untested. r²SCAN has no exact exchange, and usually puts barriers too low. Spin–orbit coupling is left out, but for the levels of free O, OH and halogen atoms, which are from separate first-order PBE0 runs in our DFT code.", "thermal_terms": "Ideal gases at 1 bar, of rigid rotors with unscaled harmonic vibrations, each in one conformer. The entropy of modes under about 100 cm⁻¹ is damped by Grimme's formula. All the methods share these terms.", "rates": "Transition-state theory from the free reactants over each saddle, with Eckart's tunnelling. That is in series with their meeting, as hard spheres 5 Å across, and with the products' parting, by detailed balance with such a meeting (or for a single product, with its falling apart at kT/h). They're forward rates, in the limit of high pressure, with any complex in a steady state. An error of 10 kJ/mol changes one eightfold at 300 °C. The shared entropies' error can be tenfold too, and isn't in the spread."}, "known_errors": ["Against measurements on small molecules, ωB97M-V missed three of our five marks. Its reaction enthalpies are off by 7 kJ/mol on average (8%) in 27 cases with no transition metal, which passed, and by 20 (24%) in 14 with one, which missed. Its 16 rates of abstraction are off threefold on average, which passed. Its 12 other rates are off twentyfold, and their changes between like cases by 106%, which missed. The worst are its only two of transition metals: Ti(NMe2)4 with NH3 is ten million times too slow, for no known reason, and Fe(CO)4 with H2, which changes spin, 20,000 times too fast. Its 20 activation energies are off by 7 kJ/mol (42%), which missed. In that order CCSD(T), which lacks that Ti case, is off by 6%, 16%, elevenfold, eightfold and 21%. Four more cases have no calculated rate. Nearly all the rates are of silanes and germanes, and none is of Mo, W, Ru, Rh or Ir, nor of an exchange between centres, a silylation, an addition to an oxo or a transfer of O.", "In 47 random cases with a rate, most of them small, a separate search from other random starts gave one over ten times higher in 1 (2%), by 300,000 times, and over ten times lower in 2.", "DFT refines only the potential's lowest saddle for a stage, unless that fails. "], "molecules": {"Mo(C6H6)(CO)2": {"spin": "singlet", "charges_e": ["Mo +0.32"], "dipole_D": 3.94, "symmetry_number": 1}, "CH3OH": {"spin": "singlet", "reacting_bonds": ["O–H 0.96 Å, order 0.98"], "charges_e": ["O -0.26"], "dipole_D": 1.78, "symmetry_number": 1}, "MoH(C6H6)(CH3O)(CO)2": {"spin": "singlet", "reacting_bonds": ["Mo–O 2.05 Å, order 0.82", "Mo–H 1.71 Å, order 0.80"], "charges_e": ["Mo +0.37"], "dipole_D": 4.93, "symmetry_number": 1}}, "the_parted_bond_in_the_product": "O–H 3.53 Å, order 0.00", "reaction_enthalpy_at_298_K_kJ_mol": {"ωB97M-V": -68.1, "PW6B95-D3(BJ)": -53.7, "PBE0-D3(BJ)": -53.2, "r²SCAN-D4": -73.3, "range": "20.1 kJ/mol, 32% of their mean size", "signs": "agree"}, "of_which_zero_point_kJ_mol": -3.7, "reaction_entropy_at_298_K_J_mol_K": -168.0, "ωB97M-V_reaction_free_energy_at_1_bar_kJ_mol": {"100 °C": -5.1, "200 °C": 12.1, "300 °C": 29.0, "400 °C": 45.8}, "paths": [{"whole_spin": "singlet", "tries": 288, "path": "The lowest found. A lower one may exist.", "stages": [{"saddle_between": "the reactants' complex and the product, by descents in DFT", "imaginary_mode_cm-1": "1045i", "enthalpy_over_the_free_reactants_at_298_K_kJ_mol": {"ωB97M-V": 27.0, "PW6B95-D3(BJ)": 28.1, "PBE0-D3(BJ)": 16.6, "r²SCAN-D4": -6.4, "range": "34.5 kJ/mol, 177% of their mean size", "signs": "differ"}, "of_which_zero_point_kJ_mol": -9.3, "entropy_at_298_K_J_mol_K": -164.9, "parting": ["O–H 1.54 Å, order 0.19"], "forming": ["Mo–O 2.15 Å, order 0.55", "Mo–H 1.69 Å, order 0.56"], "other_bonds_between_the_two": ["C–H 1.83 Å, order 0.15"], "charge_on_the_first_reactants_atoms_e": 0.23, "structure_Å": "Mo 0.00 0.00 0.00; C -1.44 0.76 -1.70; H -1.15 1.06 -2.71; C -1.47 1.70 -0.67; H -1.20 2.74 -0.86; C -1.86 1.29 0.66; H -1.86 2.03 1.46; C -2.16 -0.04 0.94; H -2.43 -0.34 1.95; C -1.99 -1.04 -0.09; H -2.20 -2.09 0.13; C -1.65 -0.62 -1.41; H -1.55 -1.37 -2.20; C 1.24 -0.64 -1.36; O 1.94 -1.02 -2.20; C 0.53 -1.43 1.25; O 0.73 -2.32 1.96; C 1.43 1.59 2.16; H 2.08 2.45 2.43; H 0.47 1.71 2.71; H 1.91 0.67 2.55; O 1.26 1.56 0.77; H 1.66 0.19 0.21"}], "lowest_complexes_found": [{"what": "the reactants' complex", "enthalpy_over_the_free_reactants_at_298_K_kJ_mol": {"ωB97M-V": -85.7, "PW6B95-D3(BJ)": -82.1, "PBE0-D3(BJ)": -85.1, "r²SCAN-D4": -93.7, "range": "11.6 kJ/mol, 13% of their mean size", "signs": "agree"}, "entropy_at_298_K_J_mol_K": -155.3, "parting": ["O–H 0.96 Å, order 0.94"], "forming": ["Mo–O 2.30 Å, order 0.26", "Mo–H 2.70 Å, order 0.00"], "charge_on_the_first_reactants_atoms_e": -0.18}]}], "rates": {"°C": [100, 200, 300, 400], "log10_rate_constant_cm3_per_molecule_and_s": {"ωB97M-V": [-18.5, -17.7, -17.1, -16.6], "PW6B95-D3(BJ)": [-18.7, -17.8, -17.2, -16.7], "PBE0-D3(BJ)": [-17.1, -16.5, -16.1, -15.8], "r²SCAN-D4": [-14.2, -14.2, -14.2, -14.1], "range": [4.5, 3.6, 3.0, 2.6]}, "ωB97M-V_log10_chance_per_collision": [-9.1, -8.4, -7.8, -7.4], "ωB97M-V_limited_at_300_°C_by": "a saddle", "ωB97M-V_tunnelling_factor_at_the_highest_saddle": [2.1, 1.6, 1.4, 1.2]}, "doubts": ["A single product has to lose its energy in collisions, so at a reactor's low pressure the rate can be far lower, or the product may fall apart in another way.", "Some of these results are doubtful; see the notes after them."], "notes_on_the_results": {"doubts": ["The product's values are for its lowest isomer, whose new ligands are 139° apart. The path may end in a higher isomer that has them side by side, and no way between the two was sought."]}, "run_times": ["search over shapes, conformers and spins, with the learned potential OrbMol-v2, 3 runs (6 to 23 atoms): 12 to 347 s each on 4 vCPUs (AMD EPYC).", "ωB97X-D3(BJ) relaxations and vibrations, and single points in four functionals, in PySCF (17 atoms): 4,476 s on 8 vCPUs (AMD EPYC).", "ωB97X-D3(BJ) relaxations and vibrations, and single points in four functionals, in PySCF (6 atoms): 31 s on 4 vCPUs (AMD EPYC).", "ωB97X-D3(BJ) relaxations and vibrations, and single points in four functionals, in PySCF (23 atoms): 3,446 s on 16 vCPUs (AMD EPYC).", "search for a reaction's path, with the learned potential OrbMol-v2, 3 runs (23 atoms): 901 to 1,627 s each on 16 vCPUs (AMD EPYC).", "ωB97X-D3(BJ) saddle search and vibrations, and single points in four functionals, in PySCF (23 atoms): 3,734 s on 16 vCPUs (AMD EPYC).", "ωB97X-D3(BJ) relaxation of a complex, its vibrations, and single points in four functionals, in PySCF (23 atoms): 2,566 s on 16 vCPUs (Intel Xeon)."]}